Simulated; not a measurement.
{"material": "R-3m Sb(0001) on F-43m GaN(110)", "family": "metals on semiconductors and insulators", "design": {"substrate": "GaN F-43m", "film": "Sb", "fit": 1}, "method": "One abrupt interface between two stoichiometric slabs in vacuum, at 0 K, with the film strained to the substrate. Indices are on the axes of each space group's standard setting. Each crystal was relaxed beforehand in r²SCAN+rVV10 in VASP. The learned potential PET-MAD ranked its faces and endings, and with D3 chose the arrangement, and but for magnetic metals and some other magnets set the film's thinning and inner displacements and each slab's far face, which DFT holds as they are. r²SCAN+rVV10 in our DFT code (PAW, 480 eV, dipole correction) relaxed up to 6 Å on each side of the interface, and the same atoms of each slab alone, for up to three pairs of endings. The values are those of the pair with the highest work of separation less the cost of its two cuts, which is the potential's less what the bare slabs gain in DFT. Band edges are those of the unstrained bulk crystals in HSE06, plus any spin–orbit shift from r²SCAN in VASP, lined up by the atoms' potentials in each slab's middle, and followed to the interface along any field there.", "check_against_measurements": {"summary": "The barriers were compared with published measurements on 249 pairs, whatever face was measured and with a pair's two barriers related by its measured gap, and were 0.45 eV off for electrons and 0.53 for holes (root mean square), with the largest misses on wide gaps. Their differences between two substrates under one metal beat predicting none, though for electrons only narrowly without the gaps of over 5 eV, but those between two metals on one substrate didn't: they were 0.44 eV off against 0.38, though 70% of those measured at 0.2 eV or more had the right sign. The works were compared with those of 62 pairs, mostly from liquid drops on ceramics or glass and then raised by 28% (the median by which the solid metals' calculated surface energies exceed their liquids' measured surface tensions), and were 0.76 J/m² too high on average, most of all on nitrides, SiC and diamond, and their differences were worse than predicting none (1.04 against 0.54 J/m²). The dipole is unchecked. Where two metals' barriers were calculated to differ by 0.65 eV or more, the measured difference was typically a third of that, so a ranking of metals is the calculation's, and may not hold in real contacts. The 25 electron barriers that were calculated at 0.6 eV or less, with 1.5 eV or more for holes, were 0.5 eV too low on average. About a fifth of the library was added after this comparison: most of its magnets, ordered alloys and semimetals, every crystal of over 24 atoms, and those with Pr, Nd or a noble gas. Eleven electron barriers with those metals, seven of them Cr's, were then 0.77 eV off, or 0.43 without Cr on BN, which was 2.2 eV too low. Three more were stopped unfinished.", "properties": {"electron barrier": {"bar": "missed, with an error in a change of substrate of 0.63 eV, against a bar of 0.40 and 1.31 for predicting no change", "least_change_taken_as_resolved": "0.65 eV"}, "hole barrier": {"bar": "missed, with an error in a change of substrate of 0.80 eV, against a bar of 0.40 and 1.71 for predicting no change", "least_change_taken_as_resolved": "0.8 eV"}}, "failed": {"a barrier's change between two metals on one substrate": "an error of 0.44 eV, against a bar of 0.40 and 0.38 for predicting no change", "work of separation": "an error in a change of 1.04 J/m², against a bar of 0.45 and 0.54 for predicting no change"}}, "known_limit": "Against measurements of liquid metals on crystals with a gap, this method's works of separation did worse than predicting no change. They are those of ideal, clean faces, and can be many times the measured ones, above all on diamond, SiC and nitrides. Our DFT code often warns that a k-mesh, which is shifted off Γ, lacks the crystal's symmetry. For 107 bulk crystals with that warning, the HSE06 gaps were within 0.1 eV of VASP's. Its effect on the slabs is untested.", "warnings": ["Nothing tests how far the two crystals would react in time, or whether this interface could be grown. Other faces, endings or oxygen contents can give very different values."], "caution": "Some of these results are doubtful; see the notes after them.", "substrate": {"formula": "GaN", "space_group": "F-43m", "lattice_lengths_A": [4.497, 4.497, 4.497], "face": "(110)", "cells_in_the_ending": 1, "outer_planes_before_relaxing": "GaN, GaN at 1.6 Å", "on_the_relaxed_bare_face": "each element's outermost atom lies at a depth of 0.0 Å for N and 0.2 Å for Ga", "hse06_gap_eV": 3.0, "r2scan_rvv10_gap_without_spin_orbit_coupling_eV": 2.14, "spin_orbit_coupling_included": true, "bare_ionisation_energy_eV": 6.66, "bare_electron_affinity_eV": 3.66}, "film": {"formula": "Sb", "space_group": "R-3m", "lattice_lengths_A": [4.33, 4.33, 11.337], "face": "(0001)", "cells_in_the_ending": 1, "outer_planes_before_relaxing": "Sb, Sb at 1.5 Å", "note": "The lattice lengths are the unstrained crystal's, and the bare levels the strained film's.", "bare_work_function_eV": 4.43}, "fit": "6 cells of Sb(0001) on 7 of GaN(110), with [1-210] along [001], in 100.1 Å² and 216 atoms; the film is strained by +3.9% and −1.1% in the plane and −1.9% along its normal", "values": {"electron_barrier_eV": 1.14, "hole_barrier_eV": 1.86, "work_of_separation_J_per_m2": 0.64, "shortest_distance_across_A": 2.13, "interface_dipole_eV": -0.38}, "standard_errors": {}, "definitions": {"electron_barrier_eV": "The substrate's conduction edge less the Fermi level.", "hole_barrier_eV": "The Fermi level less the substrate's valence edge.", "work_of_separation_J_per_m2": "The energy to part the interface into two relaxed slabs, with the film still strained.", "shortest_distance_across_A": "The shortest distance between an atom of the substrate and one of the film.", "interface_dipole_eV": "How far joining raises the film's levels against the substrate's, from where a common vacuum level puts them."}, "search": ["the learned potential PET-MAD, with D3's dispersion, relaxed 32 placings, and has a work of separation of 0.71 J/m² for this one", "GaN ends, before relaxing and in one cell of its face, in GaN, GaN at 1.6 Å", "Sb ends, before relaxing and in one cell of its face, in Sb, Sb at 1.5 Å"], "other_endings": [], "bonding": "shortest distance across 2.13 Å (Sb–N, the film's atom first); contacts within 1.17 times their covalent radii and 0.7 Å of both atoms' shortest: Sb–N 2.0 per nm² at 2.13–2.20 Å, Sb–Ga 5.0 per nm² at 2.68–2.78 Å", "structure": {"cell_A": [[0.0, 4.497, 0.0], [-22.257, 0.0, 0.0], [0.0, 0.0, 46.08]], "symbols": "Ga N Ga N Ga N Ga N Ga N Ga N Ga N Ga N Ga N Ga N Ga N Ga N Ga N Ga N Ga N Ga N Ga N Ga N Ga N Ga N Ga N Ga N Ga N Ga N Ga N Ga N Ga N Ga N Ga N Ga N Ga N Ga N Ga N Ga N Ga N Ga N Ga N Ga N Ga N Ga N Ga N Ga N Ga N Ga N Ga N Ga N Ga N Ga N Ga N Ga N Ga N Ga N Ga N Ga N Ga N Ga N Ga N Ga N Ga N Ga N Ga N Ga N Ga N Ga N Ga N Ga N Ga N Ga N Ga N Ga N Ga N Ga N Ga N Ga N Ga N Ga N Ga N Ga N Ga N Ga N Ga N Ga N Ga N Ga N Sb Sb Sb Sb Sb Sb Sb Sb Sb Sb Sb Sb Sb Sb Sb Sb Sb Sb Sb Sb Sb Sb Sb Sb Sb Sb Sb Sb Sb Sb Sb Sb Sb Sb Sb Sb Sb Sb Sb Sb Sb Sb Sb Sb Sb Sb Sb Sb", "substrate_atoms": 168, "positions_from_the_learned_potential_A": [[-17.49, 2.47, 7.05], [-15.9, 3.36, 6.82], [-19.08, 0.02, 8.38], [-17.49, 1.12, 8.42], [-17.49, 2.26, 10.03], [-19.08, 3.38, 10.01], [-19.08, 0.0, 11.6], [-17.49, 1.12, 11.6], [-17.49, 2.25, 13.19], [-19.08, 3.37, 13.19], [-15.9, 0.0, 14.78], [-17.49, 1.12, 14.78], [-17.49, 2.25, 16.37], [-15.9, 3.37, 16.37], [-19.08, 0.0, 17.96], [-17.49, 1.12, 17.96], [-17.5, 2.24, 19.54], [-19.08, 3.36, 19.55], [-19.09, 4.47, 21.13], [-17.49, 1.11, 21.13], [-17.52, 2.23, 22.74], [-19.1, 3.34, 22.74], [-19.1, 0.1, 24.23], [-17.49, 1.1, 24.28], [-14.31, 2.47, 7.05], [-12.72, 3.36, 6.82], [-15.9, 0.02, 8.38], [-14.31, 1.12, 8.42], [-14.31, 2.26, 10.03], [-15.9, 3.38, 10.01], [-15.9, 0.0, 11.6], [-14.31, 1.12, 11.6], [-14.31, 2.25, 13.19], [-15.9, 3.37, 13.19], [-12.72, 0.0, 14.78], [-14.31, 1.12, 14.78], [-14.31, 2.25, 16.37], [-12.72, 3.37, 16.37], [-15.9, 0.0, 17.96], [-14.31, 1.12, 17.96], [-14.31, 2.25, 19.54], [-15.9, 3.36, 19.54], [-15.9, 4.49, 21.09], [-14.31, 1.12, 21.13], [-14.28, 2.23, 22.74], [-15.89, 3.31, 22.7], [-15.94, 0.15, 24.03], [-14.3, 1.03, 24.3], [-11.13, 2.47, 7.05], [-9.54, 3.36, 6.82], [-12.72, 0.02, 8.38], [-11.13, 1.12, 8.42], [-11.13, 2.26, 10.03], [-12.72, 3.38, 10.01], [-12.72, 0.0, 11.6], [-11.13, 1.12, 11.6], [-11.13, 2.25, 13.19], [-12.72, 3.37, 13.19], [-9.54, 0.0, 14.78], [-11.13, 1.12, 14.78], [-11.13, 2.25, 16.37], [-9.54, 3.37, 16.37], [-12.72, 0.0, 17.96], [-11.13, 1.12, 17.96], [-11.12, 2.26, 19.54], [-12.72, 3.37, 19.55], [-12.72, 0.02, 21.11], [-11.12, 1.15, 21.15], [-11.1, 2.31, 22.7], [-12.71, 3.38, 22.69], [-12.7, 0.01, 24.26], [-11.15, 1.22, 24.32], [-7.95, 2.47, 7.05], [-6.36, 3.36, 6.82], [-9.54, 0.02, 8.38], [-7.95, 1.12, 8.42], [-7.95, 2.26, 10.03], [-9.54, 3.38, 10.01], [-9.54, 0.0, 11.6], [-7.95, 1.12, 11.6], [-7.95, 2.25, 13.19], [-9.54, 3.37, 13.19], [-6.36, 0.0, 14.78], [-7.95, 1.12, 14.78], [-7.95, 2.25, 16.37], [-6.36, 3.37, 16.37], [-9.54, 0.0, 17.96], [-7.95, 1.12, 17.96], [-7.95, 2.26, 19.53], [-9.54, 3.39, 19.57], [-9.53, 0.03, 21.15], [-7.96, 1.15, 21.13], [-7.95, 2.32, 22.68], [-9.53, 3.47, 22.82], [-9.5, 0.17, 24.43], [-7.85, 1.21, 24.29], [-4.77, 2.47, 7.05], [-3.18, 3.36, 6.82], [-6.36, 0.02, 8.38], [-4.77, 1.12, 8.42], [-4.77, 2.26, 10.03], [-6.36, 3.38, 10.01], [-6.36, 0.0, 11.6], [-4.77, 1.12, 11.6], [-4.77, 2.25, 13.19], [-6.36, 3.37, 13.19], [-3.18, 0.0, 14.78], [-4.77, 1.12, 14.78], [-4.77, 2.25, 16.37], [-3.18, 3.37, 16.37], [-6.36, 0.0, 17.96], [-4.77, 1.12, 17.96], [-4.76, 2.26, 19.53], [-6.36, 3.38, 19.53], [-6.35, 0.04, 21.08], [-4.76, 1.14, 21.11], [-4.78, 2.25, 22.72], [-6.36, 3.38, 22.63], [-6.3, 0.0, 24.18], [-4.82, 1.14, 24.27], [-1.59, 2.47, 7.05], [-22.25, 3.36, 6.82], [-3.18, 0.02, 8.38], [-1.59, 1.12, 8.42], [-1.59, 2.26, 10.03], [-3.18, 3.38, 10.01], [-3.18, 0.0, 11.6], [-1.59, 1.12, 11.6], [-1.59, 2.25, 13.19], [-3.18, 3.37, 13.19], [-0.0, 0.0, 14.78], [-1.59, 1.12, 14.78], [-1.59, 2.25, 16.37], [-0.0, 3.37, 16.37], [-3.18, 0.0, 17.96], [-1.59, 1.12, 17.96], [-1.59, 2.24, 19.55], [-3.18, 3.37, 19.55], [-3.18, 4.49, 21.13], [-1.6, 1.11, 21.14], [-1.61, 2.21, 22.74], [-3.18, 3.37, 22.76], [-3.23, 0.13, 24.26], [-1.56, 1.06, 24.33], [-20.66, 2.47, 7.05], [-19.07, 3.36, 6.82], [-22.25, 0.02, 8.38], [-20.67, 1.12, 8.42], [-20.67, 2.26, 10.03], [-22.26, 3.38, 10.01], [0.0, 0.0, 11.6], [-20.67, 1.12, 11.6], [-20.67, 2.25, 13.19], [0.0, 3.37, 13.19], [-19.08, 0.0, 14.78], [-20.67, 1.12, 14.78], [-20.67, 2.25, 16.37], [-19.08, 3.37, 16.37], [0.0, 0.0, 17.96], [-20.67, 1.12, 17.96], [-20.67, 2.24, 19.54], [-0.0, 3.36, 19.54], [-0.01, 4.48, 21.1], [-20.67, 1.1, 21.12], [-20.68, 2.2, 22.74], [-0.02, 3.29, 22.66], [-0.0, 4.47, 24.15], [-20.73, 1.05, 24.28], [-16.27, 3.88, 39.26], [-15.06, 1.64, 37.78], [-13.89, 3.88, 35.48], [-12.69, 1.63, 34.02], [-15.14, 1.64, 31.8], [-13.94, 3.85, 30.37], [-16.46, 4.07, 28.19], [-15.21, 1.72, 26.63], [-12.56, 1.63, 39.26], [-11.36, 3.88, 37.78], [-10.18, 1.64, 35.48], [-8.98, 3.88, 34.02], [-11.43, 3.88, 31.8], [-10.26, 1.64, 30.3], [-12.79, 0.98, 27.92], [-11.69, 2.61, 25.94], [-8.85, 3.88, 39.26], [-7.65, 1.64, 37.78], [-6.47, 3.88, 35.48], [-5.28, 1.63, 34.02], [-7.72, 1.64, 31.8], [-6.52, 3.89, 30.32], [-9.4, 3.81, 27.0], [-7.15, 2.46, 25.87], [-5.14, 1.63, 39.26], [-3.94, 3.88, 37.78], [-2.76, 1.64, 35.48], [-1.57, 3.88, 34.02], [-4.01, 3.88, 31.8], [-2.81, 1.65, 30.29], [-5.24, 1.48, 28.04], [-3.84, 3.76, 26.81], [-1.43, 3.88, 39.26], [-0.23, 1.64, 37.78], [-21.31, 3.88, 35.48], [-20.11, 1.63, 34.02], [-0.3, 1.64, 31.8], [-21.35, 3.89, 30.37], [-1.35, 4.34, 27.99], [-0.27, 2.19, 26.24], [-19.98, 1.63, 39.26], [-18.77, 3.88, 37.78], [-17.6, 1.64, 35.48], [-16.4, 3.88, 34.02], [-18.85, 3.88, 31.8], [-17.66, 1.59, 30.3], [-20.23, 1.68, 28.13], [-18.96, 3.88, 26.84]], "relaxed_positions_A": [[-17.49, 2.47, 7.05], [-15.9, 3.36, 6.82], [-19.08, 0.02, 8.38], [-17.49, 1.12, 8.42], [-17.49, 2.26, 10.03], [-19.08, 3.38, 10.01], [-19.08, 0.0, 11.6], [-17.49, 1.12, 11.6], [-17.49, 2.25, 13.19], [-19.08, 3.37, 13.19], [-15.9, 0.0, 14.78], [-17.49, 1.12, 14.78], [-17.49, 2.25, 16.37], [-15.9, 3.37, 16.37], [-19.08, 0.0, 17.96], [-17.49, 1.12, 17.96], [-17.49, 2.24, 19.55], [-19.08, 3.36, 19.55], [-19.08, 4.47, 21.15], [-17.49, 1.11, 21.13], [-17.5, 2.24, 22.76], [-19.1, 3.33, 22.75], [-19.08, 0.1, 24.26], [-17.48, 1.09, 24.29], [-14.31, 2.47, 7.05], [-12.72, 3.36, 6.82], [-15.9, 0.02, 8.38], [-14.31, 1.12, 8.42], [-14.31, 2.26, 10.03], [-15.9, 3.38, 10.01], [-15.9, 0.0, 11.6], [-14.31, 1.12, 11.6], [-14.31, 2.25, 13.19], [-15.9, 3.37, 13.19], [-12.72, 0.0, 14.78], [-14.31, 1.12, 14.78], [-14.31, 2.25, 16.37], [-12.72, 3.37, 16.37], [-15.9, 0.0, 17.96], [-14.31, 1.12, 17.96], [-14.31, 2.25, 19.54], [-15.9, 3.36, 19.54], [-15.9, 4.49, 21.11], [-14.3, 1.12, 21.12], [-14.27, 2.23, 22.74], [-15.88, 3.32, 22.7], [-15.9, 0.17, 24.06], [-14.26, 1.03, 24.27], [-11.13, 2.47, 7.05], [-9.54, 3.36, 6.82], [-12.72, 0.02, 8.38], [-11.13, 1.12, 8.42], [-11.13, 2.26, 10.03], [-12.72, 3.38, 10.01], [-12.72, 0.0, 11.6], [-11.13, 1.12, 11.6], [-11.13, 2.25, 13.19], [-12.72, 3.37, 13.19], [-9.54, 0.0, 14.78], [-11.13, 1.12, 14.78], [-11.13, 2.25, 16.37], [-9.54, 3.37, 16.37], [-12.72, 0.0, 17.96], [-11.13, 1.12, 17.96], [-11.12, 2.26, 19.54], [-12.71, 3.37, 19.54], [-12.71, 0.02, 21.11], [-11.11, 1.15, 21.15], [-11.09, 2.31, 22.71], [-12.69, 3.37, 22.67], [-12.69, 0.0, 24.24], [-11.15, 1.22, 24.33], [-7.95, 2.47, 7.05], [-6.36, 3.36, 6.82], [-9.54, 0.02, 8.38], [-7.95, 1.12, 8.42], [-7.95, 2.26, 10.03], [-9.54, 3.38, 10.01], [-9.54, 0.0, 11.6], [-7.95, 1.12, 11.6], [-7.95, 2.25, 13.19], [-9.54, 3.37, 13.19], [-6.36, 0.0, 14.78], [-7.95, 1.12, 14.78], [-7.95, 2.25, 16.37], [-6.36, 3.37, 16.37], [-9.54, 0.0, 17.96], [-7.95, 1.12, 17.96], [-7.95, 2.26, 19.54], [-9.54, 3.39, 19.57], [-9.53, 0.03, 21.16], [-7.95, 1.15, 21.13], [-7.95, 2.32, 22.68], [-9.52, 3.47, 22.83], [-9.5, 0.18, 24.46], [-7.85, 1.21, 24.29], [-4.77, 2.47, 7.05], [-3.18, 3.36, 6.82], [-6.36, 0.02, 8.38], [-4.77, 1.12, 8.42], [-4.77, 2.26, 10.03], [-6.36, 3.38, 10.01], [-6.36, 0.0, 11.6], [-4.77, 1.12, 11.6], [-4.77, 2.25, 13.19], [-6.36, 3.37, 13.19], [-3.18, 0.0, 14.78], [-4.77, 1.12, 14.78], [-4.77, 2.25, 16.37], [-3.18, 3.37, 16.37], [-6.36, 0.0, 17.96], [-4.77, 1.12, 17.96], [-4.76, 2.25, 19.54], [-6.36, 3.38, 19.53], [-6.35, 0.04, 21.09], [-4.76, 1.13, 21.11], [-4.78, 2.24, 22.73], [-6.36, 3.38, 22.63], [-6.31, -0.02, 24.2], [-4.83, 1.12, 24.27], [-1.59, 2.47, 7.05], [-22.25, 3.36, 6.82], [-3.18, 0.02, 8.38], [-1.59, 1.12, 8.42], [-1.59, 2.26, 10.03], [-3.18, 3.38, 10.01], [-3.18, 0.0, 11.6], [-1.59, 1.12, 11.6], [-1.59, 2.25, 13.19], [-3.18, 3.37, 13.19], [0.0, 0.0, 14.78], [-1.59, 1.12, 14.78], [-1.59, 2.25, 16.37], [0.0, 3.37, 16.37], [-3.18, 0.0, 17.96], [-1.59, 1.12, 17.96], [-1.59, 2.24, 19.56], [-3.18, 3.37, 19.55], [-3.18, 4.48, 21.15], [-1.6, 1.1, 21.14], [-1.61, 2.2, 22.76], [-3.18, 3.36, 22.77], [-3.23, 0.13, 24.28], [-1.57, 1.05, 24.34], [-20.66, 2.47, 7.05], [-19.07, 3.36, 6.82], [-22.25, 0.02, 8.38], [-20.67, 1.12, 8.42], [-20.67, 2.26, 10.03], [-22.26, 3.38, 10.01], [0.0, 0.0, 11.6], [-20.67, 1.12, 11.6], [-20.67, 2.25, 13.19], [0.0, 3.37, 13.19], [-19.08, 0.0, 14.78], [-20.67, 1.12, 14.78], [-20.67, 2.25, 16.37], [-19.08, 3.37, 16.37], [0.0, 0.0, 17.96], [-20.67, 1.12, 17.96], [-20.67, 2.24, 19.56], [-0.0, 3.36, 19.53], [-0.0, 4.48, 21.11], [-20.67, 1.1, 21.13], [-20.68, 2.19, 22.76], [-0.02, 3.29, 22.67], [-0.01, 4.47, 24.16], [-20.73, 1.03, 24.3], [-16.34, 3.93, 39.37], [-15.14, 1.68, 37.89], [-13.96, 3.93, 35.59], [-12.77, 1.68, 34.13], [-15.21, 1.68, 31.91], [-14.02, 3.91, 30.46], [-16.46, 4.01, 28.35], [-15.28, 1.68, 26.8], [-12.63, 1.68, 39.37], [-11.43, 3.93, 37.89], [-10.25, 1.68, 35.59], [-9.06, 3.93, 34.13], [-11.5, 3.93, 31.91], [-10.33, 1.69, 30.37], [-12.81, 0.93, 27.99], [-11.75, 2.58, 25.95], [-8.92, 3.93, 39.37], [-7.72, 1.68, 37.89], [-6.54, 3.93, 35.59], [-5.35, 1.68, 34.13], [-7.79, 1.68, 31.91], [-6.59, 3.95, 30.41], [-9.41, 3.78, 26.98], [-7.14, 2.43, 25.89], [-5.21, 1.68, 39.37], [-4.01, 3.93, 37.89], [-2.84, 1.68, 35.59], [-1.64, 3.93, 34.13], [-4.08, 3.93, 31.91], [-2.89, 1.67, 30.37], [-5.2, 1.5, 28.12], [-3.81, 3.77, 26.86], [-1.51, 3.93, 39.37], [-0.3, 1.68, 37.89], [-21.38, 3.93, 35.59], [-20.18, 1.68, 34.13], [-0.38, 1.68, 31.91], [-21.42, 3.92, 30.45], [-1.31, 4.4, 28.02], [-0.23, 2.23, 26.27], [-20.05, 1.68, 39.37], [-18.85, 3.93, 37.89], [-17.67, 1.68, 35.59], [-16.47, 3.93, 34.13], [-18.92, 3.93, 31.91], [-17.73, 1.65, 30.4], [-20.24, 1.76, 28.2], [-18.93, 3.93, 26.92]], "largest_force_eV_per_A": 0.06}, "notes_on_the_results": {"warnings": ["Sb has few states at its Fermi level, which its faces, strain or doping can therefore move, and it's calculated without spin–orbit coupling.", "The joined cell has rearranged, moving an atom of Sb in Sb by 1.6 Å, and another search could end elsewhere.", "The crystals have begun to react or mix, and the values include that. These atoms have lost at least half of their shortest bonds to their own crystal, and are bonded to the other: 1 Sb of Sb (from Sb to Ga)."]}, "run_times": ["structure search with the learned potential PET-MAD and D3 (216 atoms): 441 s on 16 vCPUs (Intel Xeon).", "r²SCAN+rVV10 potentials and edges of a bulk crystal in our DFT code (2 atoms): 6 s on 16 vCPUs (AMD EPYC).", "HSE06 band edges of a bulk crystal in our DFT code (2 atoms): 4 s on 16 vCPUs (AMD EPYC).", "r²SCAN+rVV10 relaxation of a slab in our DFT code, 3 runs (48 to 216 atoms): 59 to 1,343 s each on 16 vCPUs (Intel Xeon).", "r²SCAN+rVV10 single point of a slab in our DFT code, 2 runs (168 to 216 atoms): 197 to 788 s each on 60 vCPUs (Intel Xeon).", "r²SCAN+rVV10 single point of a slab in our DFT code (48 atoms): 103 s on 16 vCPUs (Intel Xeon)."]}